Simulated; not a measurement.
{"series": "O replaced by 2 Br (7/3 for each (1×1) cell), on bare (-111) faces of the class: oxide", "what_changes": "the material, and with it the slab's cell and thickness", "about": "These values are gathered from the members' own records, and the series may have further members that aren't given here. A pair of members is compared in the methods that have both. The methods disagree on it if two put it in opposite orders, each by more than any stated margin, and it's otherwise too close to tell if one is within that margin. Signs are counted likewise. A percentage is null where the mean size is within the margin. Agreement between methods doesn't show that they're right.", "quantities": [{"quantity": "the mean energy of O(surface) + 2 HBr(g) → 2 Br(surface) + H₂O(g), in eV", "methods_and_checks": ["r²SCAN+rVV10, on the lowest structures that a search on learned potentials and DFT's relaxations found. A mean or a change counts from the starting surface. RPBE, rev-vdW-DF2 and HSE06 are single points on the r²SCAN+rVV10 structures and lattice, and of those only rev-vdW-DF2 has dispersion. The cell keeps the untreated lattice, so a modified layer can be strained. Energies have no zero-point, thermal or spin–orbit terms, and none is a barrier. These values haven't been checked against measurements."], "members": [{"member": "bare monoclinic HfO₂(-111), at 5.3 per nm²", "note": "Back bonds broken in the cell, besides those of the atoms that were exchanged: 4. Added atoms that lie beneath a neighbour: 1. Atoms other than H, N, O, S and halogens that lie over 1.2 Å from the starting places that they best match: 2 Hf (up to 5.0 Å; 2 lifted by over 1.5 Å, and at most 3.4).", "r²SCAN+rVV10": -0.97, "RPBE": -0.2, "rev-vdW-DF2": -0.77, "HSE06": -0.67}, {"member": "bare monoclinic ZrO₂(-111), at 5.3 per nm²", "note": "Back bonds broken in the cell, besides those of the atoms that were exchanged: 4. Added atoms that lie beneath a neighbour: 1. Atoms other than H, N, O, S and halogens that lie over 1.2 Å from the starting places that they best match: 2 Zr (up to 5.0 Å; 2 lifted by over 1.5 Å, and at most 3.4).", "r²SCAN+rVV10": -1.07, "RPBE": -0.32, "rev-vdW-DF2": -0.87, "HSE06": -0.77}], "agreement": {"margin": 0.03, "all methods": {"on_each_member's_sign": {"agree": 2, "disagree": 0}, "on_each_pair's_order": {"agree": 1, "disagree": 0}}, "RPBE against r²SCAN+rVV10": {"on_each_member's_sign": {"agree": 2, "disagree": 0}, "on_each_pair's_order": {"agree": 1, "disagree": 0}, "mean_difference": 0.76, "mean_absolute_difference_as_percent_of_the_mean_size": 74.5, "mean_absolute_difference_in_changes_between_members_as_percent_of_their_mean_size": 20.0}, "rev-vdW-DF2 against r²SCAN+rVV10": {"on_each_member's_sign": {"agree": 2, "disagree": 0}, "on_each_pair's_order": {"agree": 1, "disagree": 0}, "mean_difference": 0.2, "mean_absolute_difference_as_percent_of_the_mean_size": 19.6, "mean_absolute_difference_in_changes_between_members_as_percent_of_their_mean_size": 0.0}, "HSE06 against r²SCAN+rVV10": {"on_each_member's_sign": {"agree": 2, "disagree": 0}, "on_each_pair's_order": {"agree": 1, "disagree": 0}, "mean_difference": 0.3, "mean_absolute_difference_as_percent_of_the_mean_size": 29.4, "mean_absolute_difference_in_changes_between_members_as_percent_of_their_mean_size": 0.0}}}, {"quantity": "the rise of the vacuum level over the slab's inside, in eV", "methods_and_checks": ["r²SCAN+rVV10, on the lowest structures that a search on learned potentials and DFT's relaxations found. A mean or a change counts from the starting surface. RPBE, rev-vdW-DF2 and HSE06 are single points on the r²SCAN+rVV10 structures and lattice, and of those only rev-vdW-DF2 has dispersion. The cell keeps the untreated lattice, so a modified layer can be strained. Energies have no zero-point, thermal or spin–orbit terms, and none is a barrier. These values haven't been checked against measurements. A rebuilt layer's shift of levels depends on the structure that its search ended in, which all the methods share. In 76 such layers a second search moved it by a mean 22% (0.24 eV) in r²SCAN+rVV10, and by up to 2 eV, with a change of sign. It moved 78 plain overlayers' shifts by a mean 4%, and seven of those by 0.05 to 0.5 eV."], "members": [{"member": "bare monoclinic HfO₂(-111), at 5.3 per nm²", "r²SCAN+rVV10": 1.56, "RPBE": 1.55, "rev-vdW-DF2": 1.39, "HSE06": 1.62}, {"member": "bare monoclinic ZrO₂(-111), at 5.3 per nm²", "r²SCAN+rVV10": 1.68, "RPBE": 1.64, "rev-vdW-DF2": 1.48, "HSE06": 1.71}], "agreement": {"margin": 0.03, "all methods": {"on_each_member's_sign": {"agree": 2, "disagree": 0}, "on_each_pair's_order": {"agree": 1, "disagree": 0}}, "RPBE against r²SCAN+rVV10": {"on_each_member's_sign": {"agree": 2, "disagree": 0}, "on_each_pair's_order": {"agree": 1, "disagree": 0}, "mean_difference": -0.025, "mean_absolute_difference_as_percent_of_the_mean_size": 1.5, "mean_absolute_difference_in_changes_between_members_as_percent_of_their_mean_size": 25.0}, "rev-vdW-DF2 against r²SCAN+rVV10": {"on_each_member's_sign": {"agree": 2, "disagree": 0}, "on_each_pair's_order": {"agree": 1, "disagree": 0}, "mean_difference": -0.185, "mean_absolute_difference_as_percent_of_the_mean_size": 11.4, "mean_absolute_difference_in_changes_between_members_as_percent_of_their_mean_size": 25.0}, "HSE06 against r²SCAN+rVV10": {"on_each_member's_sign": {"agree": 2, "disagree": 0}, "on_each_pair's_order": {"agree": 1, "disagree": 0}, "mean_difference": 0.045, "mean_absolute_difference_as_percent_of_the_mean_size": 2.8, "mean_absolute_difference_in_changes_between_members_as_percent_of_their_mean_size": 25.0}}}]}